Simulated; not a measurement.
{"formula": "Fr2Zn5(HPO4)6·4H2O", "space_group": "P-1", "property": "relaxed structure and formation energy", "method": {"name": "r²SCAN", "program": "dft", "known_error": "On oxides and halides in our tests, it missed measured formation enthalpies by 0.07 eV per atom and volumes by 1% on average."}, "notes": ["The values with spin–orbit coupling rest on a further run, with no atom moved. All the others leave it out.", "The hull is built from a list of measured and predicted phases of these elements, in the same method. Most of those were relaxed by a learned potential and then loosely by DFT, which in a few left the potential's cell as it was.", "The formation energy leaves out zero-point energy, which matters with so much hydrogen.", "A label such as Zn1 counts that element's sites, in the structure's order.", "Our list of phases has no other structure of this formula, so none was compared.", "Nearly all the compounds of Fr from which the hull is built are copies of like elements' compounds, so a missing competing phase is likelier than usual.", "Francium has no stable isotope, so this crystal is radioactive.", "The gap in r²SCAN is typically 20 to 30% too narrow, by our tests."], "structure": {"cell": {"a": 8.442, "b": 9.815, "c": 9.904, "alpha": 111.45, "beta": 111.63, "gamma": 97.57}, "sites": [["Fr", "2i", 0.4793, 0.9976, 0.7698], ["Zn", "1a", 0, 0, 0], ["Zn", "2i", 0.053, 0.6635, 0.2243], ["Zn", "2i", 0.4302, 0.3315, 0.5724], ["H", "2i", 0.0367, 0.8825, 0.5254], ["H", "2i", 0.0964, 0.8415, 0.7813], ["H", "2i", 0.1273, 0.7576, 0.8904], ["H", "2i", 0.1265, 0.549, 0.6431], ["H", "2i", 0.2048, 0.2657, 0.0484], ["H", "2i", 0.2388, 0.2679, 0.2149], ["H", "2i", 0.4174, 0.5598, 0.8979], ["P", "2i", 0.1318, 0.014, 0.3657], ["P", "2i", 0.2268, 0.5461, 0.4627], ["P", "2i", 0.3115, 0.5574, 0.0704], ["O", "2i", 0.0182, 0.9049, 0.6255], ["O", "2i", 0.0458, 0.5247, 0.3262], ["O", "2i", 0.0841, 0.8666, 0.3846], ["O", "2i", 0.1239, 0.9771, 0.2015], ["O", "2i", 0.1433, 0.8585, 0.8942], ["O", "2i", 0.1783, 0.3952, 0.9603], ["O", "2i", 0.219, 0.201, 0.1052], ["O", "2i", 0.218, 0.6107, 0.6305], ["O", "2i", 0.2355, 0.6753, 0.1522], ["O", "2i", 0.2622, 0.3909, 0.4252], ["O", "2i", 0.3127, 0.1199, 0.5085], ["O", "2i", 0.3666, 0.6234, 0.9648], ["O", "2i", 0.3748, 0.6718, 0.4867], ["O", "2i", 0.4799, 0.5474, 0.1944]], "relaxed_in": "r²SCAN", "before_relaxation": {"source": "a guess, made by putting other elements into another crystal's structure, with its cell estimated from like compounds, by learned potentials and a fit to DFT's volumes", "space_group": "P-1", "cell": {"a": 8.607, "b": 9.999, "c": 10.013, "alpha": 111.16, "beta": 111.35, "gamma": 98.87}, "sites": [["Fr", "2i", 0.4899, 0.9984, 0.7604], ["Zn", "1a", 0, 0, 0], ["Zn", "2i", 0.0565, 0.6637, 0.2264], ["Zn", "2i", 0.4282, 0.335, 0.5733], ["H", "2i", 0.0381, 0.8873, 0.5295], ["H", "2i", 0.1034, 0.8529, 0.7897], ["H", "2i", 0.1257, 0.7694, 0.897], ["H", "2i", 0.1315, 0.555, 0.6429], ["H", "2i", 0.1952, 0.2691, 0.0498], ["H", "2i", 0.233, 0.2729, 0.2167], ["H", "2i", 0.4193, 0.5623, 0.9053], ["P", "2i", 0.1277, 0.0133, 0.3628], ["P", "2i", 0.2319, 0.5513, 0.4661], ["P", "2i", 0.3091, 0.5575, 0.0723], ["O", "2i", 0.0267, 0.916, 0.6313], ["O", "2i", 0.0539, 0.528, 0.3294], ["O", "2i", 0.0871, 0.8663, 0.3816], ["O", "2i", 0.1215, 0.9816, 0.2013], ["O", "2i", 0.1488, 0.8694, 0.9015], ["O", "2i", 0.1721, 0.398, 0.9593], ["O", "2i", 0.209, 0.207, 0.107], ["O", "2i", 0.2215, 0.6189, 0.6324], ["O", "2i", 0.2373, 0.6752, 0.1535], ["O", "2i", 0.2632, 0.3981, 0.4335], ["O", "2i", 0.3045, 0.1247, 0.5062], ["O", "2i", 0.3703, 0.6248, 0.9706], ["O", "2i", 0.3825, 0.6747, 0.4905], ["O", "2i", 0.472, 0.5445, 0.1939]]}}, "values": {"formation_energy_eV_per_atom": -1.805, "energy_above_hull_meV_per_atom": 0, "band_gap_eV": 4.99, "gap_is_direct": false, "least_direct_gap_eV": 5.05, "density_g_per_cm3": 3.49, "volume_Å3_per_atom": 12.28, "magnetic_order": "none", "formation_energy_with_spin_orbit_eV_per_atom": -1.805, "band_gap_with_spin_orbit_eV": 4.99, "least_direct_gap_with_spin_orbit_eV": 5.05, "dimensions_of_bonding": 3, "is_polar": false, "nearest_neighbours_Å": {"H–O": 0.97, "P–O": 1.5, "Zn–O": 1.93, "Fr–O": 3.12}, "neighbours": {"Fr": "12 O at 3.12 to 3.77 Å [1 more O at 4.31 Å]", "Zn1": "6 O (2 at 1.99, 2 at 2.12 and 2 at 2.19 Å) [ZnO₆ octahedron, angles 87 to 93°]", "Zn2 and Zn3": "4 O at 1.93 to 1.98 Å [ZnO₄ tetrahedron, angles 105 to 119°]", "H1, H4 and H7": "1 O at 0.99 to 1.01 Å, facing 1 O at 1.55 to 1.72 Å (O–H···O 168 to 173°)", "H2, H5 and H6": "1 O at 0.98 Å, facing 1 O at 1.78 to 1.91 Å (O–H···O 152 to 176°)", "H3": "1 O at 0.97 Å, facing 1 O at 2.58 Å (O–H···O 129°)", "P1, P2 and P3": "4 O at 1.50 to 1.59 Å", "O1, O8 and O12": "1 H at 0.99 to 1.01 Å, 1 P at 1.58 to 1.59 Å and 1 Fr at 3.39 to 3.59 Å", "O2, O3, O6, O10 and O14": "1 P at 1.53 to 1.55 Å and 1 Zn at 1.95 to 1.98 Å (P–O–Zn 116 to 128°)", "O4, O9 and O13": "1 P at 1.50 to 1.52 Å, 1 Zn at 1.93 to 1.99 Å (P–O–Zn 133 to 142°) and 1 Fr at 3.12 to 3.39 Å", "O5": "2 H at 0.97 and 0.98 Å (106° apart), 1 Zn at 2.19 Å and 2 Fr at 3.28 and 3.77 Å", "O7": "2 H at 0.98 Å (105° apart), 1 Zn at 2.12 Å and 1 Fr at 3.54 Å", "O11": "1 P at 1.53 Å, 1 Zn at 1.93 Å (P–O–Zn 128°) and 2 Fr at 3.19 and 3.71 Å"}, "shortest_distances_of_other_pairs_Å": {"Fr–P": 3.94}, "lowest_mixture_of_other_formulas": [{"formula": "Zn3(PO4)2·4H2O", "space_group": "P-1", "share_of_atoms": 0.455, "formation_energy_eV_per_atom": -1.624, "structure_is_by_analogy": true}, {"formula": "FrH5P2O8", "space_group": "P2_1/c", "share_of_atoms": 0.291, "formation_energy_eV_per_atom": -1.796, "structure_is_by_analogy": true}, {"formula": "FrZn2HP2O8", "space_group": "Cmce", "share_of_atoms": 0.255, "formation_energy_eV_per_atom": -2.137, "structure_is_by_analogy": true}], "energy_above_that_mixture_meV_per_atom": -1}, "notes_on_the_results": {"notes": ["DFT reaches this structure both by itself and after a learned potential has taken the relaxation's first steps. No distortion of lower symmetry was looked for, except any that an order of spins or orbitals brings, so the crystal may be unstable against one.", "Through its 6 O, Zn1 shares corners with 2 P. Through their 4 O, Zn2 and Zn3 each share corners with 4 P. Through its 4 O, each P shares corners with 3 Zn. That count leaves out Fr.", "The formation energy is relative to bcc Fr (a calculated form, as the solid has never been made), hcp Zn, H₂ molecules, black P (measured enthalpies usually start from red P or else from white P, which lies higher) and O₂ molecules.", "The relaxed crystal is itself among the listed phases, one built by analogy with a form of Cs₂Zn₅H₁₄P₆O₂₈.", "No moments survive from a start with parallel spins.", "The band gap is indirect, from the zone-boundary point k = (0.5, −0.5, 0) to Γ. The least direct gap lies at Γ. Here k is in the reciprocal axes of the conventional cell."]}, "run_times": {"relaxation_and_ground_state": ["The learned potential PET-MAD, first guess at the structure, which DFT may not use (55 atoms): 36 s on 4 vCPUs (Intel Xeon).", "r²SCAN single point, 4 runs (55 atoms): from 45 s (12 k-points) to 55 s (18 k-points, spin-polarised) on 16 vCPUs, summing to 3.3 min.", "r²SCAN relaxation, 2 runs (55 atoms): 90 s (12 k-points, 9 steps) and 2.2 min (18 k-points, 11 steps) on 16 vCPUs (AMD EPYC).", "r²SCAN single point with band energies, 2 runs (55 atoms, 18 k-points): 31 s (bands at 37 k-points) and 42 s (bands at 76 k-points) on 16 vCPUs (AMD EPYC).", "r²SCAN+SOC single point with band energies (55 atoms, 12 k-points, bands at 14 k-points): 4.5 min on 16 vCPUs (AMD EPYC).", "Together these used 3.4 vCPU-hours."]}}